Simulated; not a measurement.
{"series": "Single impacts of Xe at 50 eV on Si(100), along the normal, aimed at point 1 of an evenly scattered sequence", "what_changes": "the surface's ending or coverage, and with it the atoms at the aim", "about": "These values are gathered from the members' own records, and the series may have further members that aren't given here. A pair of members is compared in the methods that have both. The methods disagree on it if two put it in opposite orders, each by more than any stated margin, and it's otherwise too close to tell if one is within that margin. Signs are counted likewise. A percentage is null where the mean size is within the margin. Agreement between methods doesn't show that they're right.", "quantities": [{"quantity": "the projectile's greatest depth beneath the top layer of Si atoms, in Å", "methods_and_checks": ["Each value is from one trajectory of a neutral atom into a slab at rest, by Born–Oppenheimer dynamics in VASP in the functional that is named. It hasn't been checked against measurements. That layer's height is the one above which the slab at rest has about one such atom per 30 Å²."], "members": [{"member": "Si(100)-(2×1), with one Cl on each dimer atom", "note": "Its highest Si, which is bonded to 3 Si and 1 Cl, lies 0.0 Å above that layer, and its highest atom of any kind 1.9 Å. Its own record lists a doubt.", "r²SCAN": 7.43}, {"member": "bare Si(100), with buckled dimers (p(2×2))", "note": "Its highest Si, which is bonded to 3 Si, lies 0.0 Å above that layer, and its highest atom of any kind 0.0 Å. Its own record lists a doubt.", "r²SCAN": 5.55}]}, {"quantity": "the greatest kinetic energy of any of the slab's atoms, in eV", "methods_and_checks": ["Each value is from one trajectory of a neutral atom into a slab at rest, by Born–Oppenheimer dynamics in VASP in the functional that is named. It hasn't been checked against measurements."], "members": [{"member": "Si(100)-(2×1), with one Cl on each dimer atom", "note": "Its own record lists a doubt.", "r²SCAN": 17.06}, {"member": "bare Si(100), with buckled dimers (p(2×2))", "note": "Its own record lists a doubt.", "r²SCAN": 9.09}]}, {"quantity": "the potential energy at the step with the greatest force on the projectile, in eV", "methods_and_checks": ["Single points in VASP on structures from one r²SCAN trajectory for each member, counted from the slab at rest and the projectile far away. All the methods share those structures, and what an impact leaves is partly chance, so their agreement doesn't make a jump between members a trend. No such energy has been checked against a measurement."], "members": [{"member": "Si(100)-(2×1), with one Cl on each dimer atom", "note": "Its own record lists a doubt.", "r²SCAN": 15.97, "r²SCAN+rVV10": 15.62, "PBEsol": 14.58, "RPBE": 16.62, "HSE06": 15.99}, {"member": "bare Si(100), with buckled dimers (p(2×2))", "note": "Its own record lists a doubt.", "r²SCAN": 10.98, "r²SCAN+rVV10": 10.7, "PBEsol": 9.8, "RPBE": 11.39}], "agreement": {"margin": 0.2, "all methods": {"on_each_member's_sign": {"agree": 2, "disagree": 0}, "on_each_pair's_order": {"agree": 1, "disagree": 0}}, "r²SCAN+rVV10 against r²SCAN": {"on_each_member's_sign": {"agree": 2, "disagree": 0}, "on_each_pair's_order": {"agree": 1, "disagree": 0}, "mean_difference": -0.315, "mean_absolute_difference_as_percent_of_the_mean_size": 2.3, "mean_absolute_difference_in_changes_between_members_as_percent_of_their_mean_size": 1.4}, "PBEsol against r²SCAN": {"on_each_member's_sign": {"agree": 2, "disagree": 0}, "on_each_pair's_order": {"agree": 1, "disagree": 0}, "mean_difference": -1.29, "mean_absolute_difference_as_percent_of_the_mean_size": 9.5, "mean_absolute_difference_in_changes_between_members_as_percent_of_their_mean_size": 4.2}, "RPBE against r²SCAN": {"on_each_member's_sign": {"agree": 2, "disagree": 0}, "on_each_pair's_order": {"agree": 1, "disagree": 0}, "mean_difference": 0.53, "mean_absolute_difference_as_percent_of_the_mean_size": 3.9, "mean_absolute_difference_in_changes_between_members_as_percent_of_their_mean_size": 4.8}}}]}